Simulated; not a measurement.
{"property": "local vibrational modes of a defect", "host": "hafnon, HfSiO₄", "formula": "HfSiO4", "defect": "N on a site of O paired with an interstitial H", "symbol": "N_O–H_i", "charge": "0", "space_group_of_the_host": "I4_1/amd", "series": ["Local modes of an interstitial H paired with another defect, in hafnon, HfSiO₄", "Local modes of N_O–H_i in hafnon, HfSiO₄, by charge", "Local modes of N_O–H_i(0) across hosts"], "method": "Every value is calculated by DFT, and not measured, in the plane-wave PAW program VASP 6.6.1, and is in the meta-GGA r²SCAN unless it's under another method's name. The cell has 96 sites, on the lattice of r²SCAN in our DFT code, with one mean-value k-point, a cutoff of 500 eV and the PAW files H_GW, Hf_sv_GW, N_GW_new, O_GW_new and Si. Each run began with a rough one in PBEsol. The form and spin that it starts from were the lowest at this charge in HSE06, in a search of many sites, shapes and spins in our DFT code, on an earlier build, in which this charge is stable for some Fermi levels. That leaves out states whose carrier spreads into the host's bands. Such a search misses a lower form in about 4% of cases. r²SCAN relaxed that start, and moved each light atom (H#1 and N#2) by ±0.02 Å along three axes. The other force constants began as the perfect supercell's in r²SCAN, with guessed springs for new bonds. Those that a local mode needs were then calculated, by further moves along it, until at least 95% of it lay along calculated moves. That analysis is by our own code. To compare methods, the screened hybrid HSE06 and the GGAs PBEsol and RPBE were each set to relax the defect in that cell, and to move it there along the highest of those modes, up to three (only the highest of a degenerate set), allowing for a small change in their shape. All keep that one lattice. Each method's own would change its values. A stretch's anharmonic levels solve Schrödinger's equation on r²SCAN's curve along that mode alone. That leaves out its coupling to bends, rotation and the neighbours' own motion, which matters most for H between two atoms or in a strong hydrogen bond. There is no dispersion term, spin–orbit coupling, temperature or zero-point expansion of the lattice.", "lab_check": "For modes of H, r²SCAN passed a check against 43 measured lines, mostly stretches, in Si, Ge, III–V and II–VI compounds and oxides. Taking the anharmonic fundamental where one is given, it was 3.3% off on average and 12% at worst, and its changes between defects in one host were 15% off, with the right sign in all 61 that were over 3%. Ten of those stretches have only a harmonic value, which was 5% too high on average. With the same anharmonic shifts, HSE06 was about 4% off (mostly too high), PBEsol 6% (mostly too low) and RPBE 3%. For modes of heavier atoms, r²SCAN passed a check against 45 measured lines in semiconductors, with none in an oxide. It found no mode for one. Its harmonic values of the rest were 2.0% off on average and 9% at worst, and its changes between defects in one host were 8% off, with the right sign in 269 of the 270 that were over 3%. HSE06 was about 2% off, and PBEsol and RPBE 3 to 4% too low. Over both H and heavier atoms, 45 isotope shifts were 4.6% off. Most of the measured lines were read in abstracts, reviews and tables, and no mode in a gap of the host's bands was among them.", "known_error": "In 95 defects in oxides, nitrides and other crystals with wide gaps, a cell of about twice this size changed local modes by 0.5% on average and 2.6% at most, but for one that relaxed otherwise. A 2×2×2 k-mesh changed those of about 120 defects by 0.2% on average and 3% at most. Harder PAW files at 950 eV changed 115 defects' modes by 0.5% on average and 7% at most. Moving every atom changed three defects' by at most 0.2%. A mode near a band's edge can count as local in one cell and not in another, and one can be missed if it's weakly localised, above all in a gap, or if it lies mostly on a displaced neighbour. Under 1,000 cm⁻¹ HSE06's values, which come from its forces, are now and then rough. ", "definitions": "A local mode here lies outside the perfect crystal's phonon bands (over 1% above their top, or in a gap and 2.5% clear of them), and has at least 30% of its kinetic energy on the light atoms and their neighbours. The defect's other atoms may have modes of their own, which are given apart, and only where they were calculated and lie over 2% above the bands. The point group is that of the atoms within about 3 Å of the defect, to 0.05 Å. Modes that it makes degenerate are given as one, at their mean, since the cell's shape and its k-points can split them, and can lower the point group too. Wavenumbers are harmonic unless they're called anharmonic, and are for each element's commonest isotope. Whether a mode shows in infrared absorption or Raman scattering isn't calculated. A light atom's force constants and own wavenumbers are with every other atom held, along its three principal axes, and aren't lines of a spectrum. Its quartiles are those of the wavenumbers among which its kinetic energy along that axis is shared once all atoms move. Inside the host's bands these are rough, since they rest mostly on the perfect crystal's force constants, and are no sharp lines. A small v is a vacancy.", "structure_in_r²SCAN": {"shape": "One H lies between the sites, with 1 N at 1.03 Å, 4 O at 2.12 to 2.46 Å, 1 Si at 2.13 Å and 1 Hf at 2.39 Å. One N lies on a 3-fold site of O, with 1 H at 1.03 Å, 1 Si at 1.70 Å and 2 Hf at 2.17 to 2.29 Å. Those two atoms are 1.03 Å apart.", "point_group": "C1", "atoms_Å": {"H#1": "0.000 0.000 0.000", "N#2": "0.123 1.017 0.036", "Si#3": "1.409 1.205 -1.054", "Hf#4": "-1.988 1.238 0.491", "Hf#5": "1.348 1.194 1.963", "O#6": "0.146 -2.028 -0.591"}, "largest_force_left_eV/Å": 0.007}, "electrons_in_r²SCAN": {"net_spin_μB": 0, "least_gap_within_one_spin_at_the_k_point_eV": 5.65, "energies_of_other_net_spins_above_it_unrelaxed_eV": {"2 μB": 5.82}}, "top_of_the_host's_phonon_bands_in_r²SCAN": "1117 cm⁻¹, from the force constants of a perfect cell of 180 sites. Those lack the long-range field of the longest longitudinal optical waves, which may lie higher, or in a gap. Without that field a gap among the optical bands can also close, and a mode in it then isn't listed.", "local_modes": [{"r²SCAN_wavenumber_cm⁻¹": 3366, "degeneracy": 1, "lies": "201% above the host's phonon bands", "motion": "It mainly stretches N#2–H#1.", "shares_of_its_kinetic_energy": {"H#1": 0.94, "N#2": 0.06}, "moves_for_a_longest_of_1": {"H#1": "-0.13 -0.99 -0.02", "N#2": "0.01 0.07 0.00"}, "changes_of_bonds_with_those_moves": {"H#1–N#2": 1.07, "H#1–Hf#4": 0.41}, "direction_of_H#1's_move": "89° from the c axis", "isotopes_in_r²SCAN": [{"change": "D in place of H at H#1", "wavenumber_cm⁻¹": 2453, "shift_cm⁻¹": -913.0, "ratio_of_H's_to_D's": 1.372}, {"change": "¹⁵N in place of ¹⁴N at N#2", "wavenumber_cm⁻¹": 3359, "shift_cm⁻¹": -6.7}], "anharmonic_in_r²SCAN": {"fundamental_cm⁻¹": 3212, "change_from_the_harmonic_%": -4.6, "first_overtone_cm⁻¹": 6266, "fundamental_with_D_cm⁻¹": 2372, "ratio_of_H's_to_D's": 1.354, "change_in_N#2–H#1_in_Å_and_energy_in_eV": ["-0.263 2.560", "-0.131 0.454", "0.000 0.000", "0.131 0.257", "0.263 0.794", "0.394 1.396"]}, "by_method_cm⁻¹": {"r²SCAN": 3366, "HSE06": 3400, "PBEsol": 3210, "RPBE": 3304}, "methods'_range_as_%_of_their_mean": 5.7}, {"r²SCAN_wavenumber_cm⁻¹": 1159, "degeneracy": 1, "lies": "4% above the host's phonon bands, but so near them that the longest longitudinal optical waves, which the cell lacks, may reach it", "motion": "H#1 moves across its bond to N#2: a bend, or wag.", "shares_of_its_kinetic_energy": {"H#1": 0.77, "N#2": 0.14, "Si#3": 0.03}, "moves_for_a_longest_of_1": {"H#1": "0.89 -0.10 -0.43", "N#2": "-0.09 0.02 0.06"}, "changes_of_bonds_with_those_moves": {"H#1–Hf#4": 0.89, "N#2–Si#3": 0.12, "N#2–Hf#4": -0.1}, "direction_of_H#1's_move": "64° from the c axis", "isotopes_in_r²SCAN": [{"change": "D in place of H at H#1", "no_value": "It then mixes with other modes, or no longer counts as local."}, {"change": "¹⁵N in place of ¹⁴N at N#2", "wavenumber_cm⁻¹": 1154, "shift_cm⁻¹": -4.9}, {"change": "³⁰Si in place of ²⁸Si at Si#3", "wavenumber_cm⁻¹": 1158, "shift_cm⁻¹": -1.0}], "by_method_cm⁻¹": {"r²SCAN": 1159, "HSE06": 1164, "PBEsol": 1108, "RPBE": 1140}, "methods'_range_as_%_of_their_mean": 5.0}, {"r²SCAN_wavenumber_cm⁻¹": 787, "degeneracy": 1, "lies": "in the gap between the host's phonon bands, from 681 to 877 cm⁻¹", "motion": "H#1 moves across its bond to N#2: a bend, or wag.", "shares_of_its_kinetic_energy": {"H#1": 0.79, "N#2": 0.11}, "moves_for_a_longest_of_1": {"H#1": "0.43 -0.11 0.90", "N#2": "-0.06 -0.03 -0.07"}, "changes_of_bonds_with_those_moves": {"H#1–Hf#4": 0.23}, "direction_of_H#1's_move": "26° from the c axis", "isotopes_in_r²SCAN": [{"change": "D in place of H at H#1", "no_value": "It then mixes with other modes, or no longer counts as local."}, {"change": "¹⁵N in place of ¹⁴N at N#2", "wavenumber_cm⁻¹": 784, "shift_cm⁻¹": -2.7}], "by_method_cm⁻¹": {"r²SCAN": 787, "HSE06": 801, "PBEsol": 748, "RPBE": 776}, "methods'_range_as_%_of_their_mean": 6.9}], "light_atoms_in_r²SCAN": [{"atom": "H#1", "neighbours_Å": {"N#2": 1.025, "Hf#4": 2.393}, "angle_between_them_°": 65, "nearest_N_O_or_F_that_it_faces": "O#6, at 2.12 Å from it and 3.11 Å from N#2, with an angle of 162° at the H", "principal_axes": [{"axis": "-0.13 -0.99 -0.02", "force_constant_eV/Å²": 39.5, "own_wavenumber_cm⁻¹": 3264, "quartiles_cm⁻¹": [3370, 3370, 3370]}, {"axis": "-0.91 0.11 0.40", "force_constant_eV/Å²": 4.58, "own_wavenumber_cm⁻¹": 1112, "quartiles_cm⁻¹": [1160, 1160, 1160]}, {"axis": "0.39 -0.07 0.92", "force_constant_eV/Å²": 2.1, "own_wavenumber_cm⁻¹": 753, "quartiles_cm⁻¹": [790, 790, 790]}], "harmonic_zero_point_energy_saved_by_D_meV": 91}, {"atom": "N#2", "neighbours_Å": {"H#1": 1.025, "Si#3": 1.696, "Hf#4": 2.171, "Hf#5": 2.29}, "principal_axes": [{"axis": "0.62 0.72 -0.31", "force_constant_eV/Å²": 48.1, "own_wavenumber_cm⁻¹": 967, "quartiles_cm⁻¹": [370, 550, 960]}, {"axis": "-0.56 0.68 0.46", "force_constant_eV/Å²": 37.8, "own_wavenumber_cm⁻¹": 857, "quartiles_cm⁻¹": [370, 520, 960]}, {"axis": "-0.54 0.12 -0.83", "force_constant_eV/Å²": 14.1, "own_wavenumber_cm⁻¹": 524, "quartiles_cm⁻¹": [400, 490, 540]}]}], "bonds_by_method_Å": {"H#1–N#2": {"r²SCAN": 1.025, "HSE06": 1.024, "PBEsol": 1.041, "RPBE": 1.03}, "H#1···O#6": {"r²SCAN": 2.118, "HSE06": 2.12, "PBEsol": 2.077, "RPBE": 2.083}}, "host_crystal": {"primitive_cell_Å": ["3.2906 3.2906 2.9854", "-3.2906 -3.2906 2.9854", "3.2906 -3.2906 -2.9854"], "supercell_matrices": {"96 sites": [[-2, 0, 0], [0, 0, -2], [-2, -2, -2]]}}, "run_times": ["r²SCAN relaxation, force constants and local modes, in VASP, in the small cell (97 atoms): 2,299 s on 16 vCPUs (Intel Xeon).", "HSE06 relaxation and displacements, in VASP, in the small cell (97 atoms): 1,880 s on 32 vCPUs (AMD EPYC).", "PBEsol relaxation and displacements, in VASP, in the small cell (97 atoms): 605 s on 16 vCPUs (AMD EPYC).", "RPBE relaxation and displacements, in VASP, in the small cell (97 atoms): 1,100 s on 16 vCPUs (AMD EPYC).", "r²SCAN single point at another spin, in VASP, in the small cell, begun again by direct minimisation as density mixing had failed (97 atoms): 1,905 s on 16 vCPUs (AMD EPYC)."]}